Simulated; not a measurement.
{"material": "Pm-3m ThRh₃(100) on P4₂/nmc ZrO₂(001)", "family": "metals on semiconductors and insulators", "design": {"substrate": "ZrO2 P4_2/nmc", "film": "ThRh3", "fit": 1}, "method": "One abrupt interface between two stoichiometric slabs in vacuum, at 0 K, with the film strained to the substrate. Indices are on the axes of each space group's standard setting. Each crystal was relaxed beforehand in r²SCAN+rVV10 in VASP. The learned potential PET-MAD ranked its faces and endings, and with D3 chose the arrangement, and but for magnetic metals and some other magnets set the film's thinning and inner displacements and each slab's far face, which DFT holds as they are. r²SCAN+rVV10 in our DFT code (PAW, 480 eV, dipole correction) relaxed up to 6 Å on each side of the interface, and the same atoms of each slab alone, for up to three pairs of endings. The values are those of the pair with the highest work of separation less the cost of its two cuts, which is the potential's less what the bare slabs gain in DFT. Band edges are those of the unstrained bulk crystals in HSE06, plus any spin–orbit shift from r²SCAN in VASP, lined up by the atoms' potentials in each slab's middle, and followed to the interface along any field there.", "check_against_measurements": {"summary": "The barriers were compared with published measurements on 249 pairs, whatever face was measured and with a pair's two barriers related by its measured gap, and were 0.45 eV off for electrons and 0.53 for holes (root mean square), with the largest misses on wide gaps. Their differences between two substrates under one metal beat predicting none, though for electrons only narrowly without the gaps of over 5 eV, but those between two metals on one substrate didn't: they were 0.44 eV off against 0.38, though 70% of those measured at 0.2 eV or more had the right sign. The works were compared with those of 62 pairs, mostly from liquid drops on ceramics or glass and then raised by 28% (the median by which the solid metals' calculated surface energies exceed their liquids' measured surface tensions), and were 0.76 J/m² too high on average, most of all on nitrides, SiC and diamond, and their differences were worse than predicting none (1.04 against 0.54 J/m²). The dipole is unchecked. Where two metals' barriers were calculated to differ by 0.65 eV or more, the measured difference was typically a third of that, so a ranking of metals is the calculation's, and may not hold in real contacts. The 25 electron barriers that were calculated at 0.6 eV or less, with 1.5 eV or more for holes, were 0.5 eV too low on average. About a fifth of the library was added after this comparison: most of its magnets, ordered alloys and semimetals, every crystal of over 24 atoms, and those with Pr, Nd or a noble gas. Eleven electron barriers with those metals, seven of them Cr's, were then 0.77 eV off, or 0.43 without Cr on BN, which was 2.2 eV too low. Three more were stopped unfinished.", "properties": {"electron barrier": {"bar": "missed, with an error in a change of substrate of 0.63 eV, against a bar of 0.40 and 1.31 for predicting no change", "least_change_taken_as_resolved": "0.65 eV"}, "hole barrier": {"bar": "missed, with an error in a change of substrate of 0.80 eV, against a bar of 0.40 and 1.71 for predicting no change", "least_change_taken_as_resolved": "0.8 eV"}}, "failed": {"a barrier's change between two metals on one substrate": "an error of 0.44 eV, against a bar of 0.40 and 0.38 for predicting no change", "work of separation": "an error in a change of 1.04 J/m², against a bar of 0.45 and 0.54 for predicting no change"}}, "known_limit": "Against measurements of liquid metals on crystals with a gap, this method's works of separation did worse than predicting no change. They are those of ideal, clean faces, and can be many times the measured ones, above all on diamond, SiC and nitrides.", "warnings": ["Nothing tests how far the two crystals would react in time, or whether this interface could be grown. Other faces, endings or oxygen contents can give very different values."], "substrate": {"formula": "ZrO2", "space_group": "P4_2/nmc", "lattice_lengths_A": [3.596, 3.596, 5.201], "face": "(001)", "cells_in_the_ending": 1, "outer_planes_before_relaxing": "O, Zr at 1.0 Å, O at 2.1 Å, O at 2.6 Å", "on_the_relaxed_bare_face": "each element's outermost atom lies at a depth of 0.0 Å for O and 0.9 Å for Zr", "hse06_gap_eV": 5.69, "r2scan_rvv10_gap_without_spin_orbit_coupling_eV": 4.58, "spin_orbit_coupling_included": true, "bare_ionisation_energy_eV": 8.9, "bare_electron_affinity_eV": 3.21}, "film": {"formula": "ThRh3", "space_group": "Pm-3m", "lattice_lengths_A": [4.095, 4.095, 4.095], "face": "(100)", "cells_in_the_ending": 1, "outer_planes_before_relaxing": "Rh₂, ThRh at 2.0 Å", "on_the_relaxed_bare_face": "each element's outermost atom lies at a depth of 0.0 Å for Rh and 2.0 Å for Th", "note": "The lattice lengths are the unstrained crystal's, and the bare levels the strained film's.", "bare_work_function_eV": 4.82}, "fit": "4 cells of ThRh₃(100) on 5 of ZrO₂(001), with [001] along [120], in 64.7 Å² and 153 atoms; the film is strained by −1.8% and −1.8% in the plane and +1.8% along its normal", "values": {"electron_barrier_eV": 1.63, "hole_barrier_eV": 4.06, "work_of_separation_J_per_m2": 1.63, "shortest_distance_across_A": 2.04, "interface_dipole_eV": -0.02}, "standard_errors": {}, "definitions": {"electron_barrier_eV": "The substrate's conduction edge less the Fermi level.", "hole_barrier_eV": "The Fermi level less the substrate's valence edge.", "work_of_separation_J_per_m2": "The energy to part the interface into two relaxed slabs, with the film still strained.", "shortest_distance_across_A": "The shortest distance between an atom of the substrate and one of the film.", "interface_dipole_eV": "How far joining raises the film's levels against the substrate's, from where a common vacuum level puts them."}, "search": ["the learned potential PET-MAD, with D3's dispersion, relaxed 32 placings of 2 pairs of endings, and has a work of separation of 1.80 J/m² for this one", "ZrO₂ ends, before relaxing and in one cell of its face, in O, Zr at 1.0 Å, O at 2.1 Å, O at 2.6 Å", "ThRh₃ ends, before relaxing and in one cell of its face, in Rh₂, ThRh at 2.0 Å"], "other_endings": ["in the same DFT with ThRh₃ ending in ThRh, Rh₂ at 2.0 Å, which ranks 0.14 J/m² behind: electron barrier 0.52 eV, hole barrier 5.17 eV, dipole −0.20 eV and work of separation 1.51 J/m², with a bare work function of 3.53 eV for ThRh₃ and Rh–O nearest across (its joined cell's furthest atom, of O, moved 1.44 Å; less sure, for a rearranged joined cell)"], "bonding": "shortest distance across 2.04 Å (Rh–O, the film's atom first); contacts within 1.17 times their covalent radii and 0.7 Å of both atoms' shortest: Rh–O 12.4 per nm² at 2.04–2.23 Å, Rh–Zr 3.1 per nm² at 2.86–2.90 Å", "structure": {"cell_A": [[3.596, 7.192, 0.0], [-7.192, 3.596, 0.0], [0.0, 0.0, 43.2]], "symbols": "O Zr O O Zr O O Zr O O Zr O O Zr O O Zr O O Zr O O Zr O O Zr O O Zr O O Zr O O Zr O O Zr O O Zr O O Zr O O Zr O O Zr O O Zr O O Zr O O Zr O O Zr O O Zr O O Zr O O Zr O O Zr O O Zr O O Zr O O Zr O O Zr O O Zr O O Zr O O Zr O O Zr O O Zr O O Zr O Th Rh Rh Rh Th Rh Rh Rh Th Rh Rh Rh Th Rh Rh Rh Th Rh Rh Rh Th Rh Rh Rh Th Rh Rh Rh Th Rh Rh Rh Th Rh Rh Rh Th Rh Rh Rh Th Rh Rh Rh Th Rh Rh Rh", "substrate_atoms": 105, "positions_from_the_learned_potential_A": [[-1.82, 3.6, 6.83], [-1.81, 5.4, 7.78], [-3.61, 5.4, 8.72], [-1.81, 3.6, 9.45], [-3.61, 3.6, 10.42], [-3.6, 5.4, 11.42], [-1.8, 3.6, 12.03], [-1.8, 5.39, 13.04], [-3.6, 5.39, 14.08], [-1.8, 3.6, 14.6], [-3.6, 3.6, 15.64], [-3.6, 5.39, 16.68], [-1.8, 3.6, 17.2], [-1.8, 5.39, 18.24], [-3.6, 5.41, 19.3], [-1.81, 3.62, 19.84], [-3.61, 3.6, 20.84], [-3.68, 5.41, 21.89], [-1.84, 3.6, 22.45], [-1.88, 5.4, 23.41], [-3.58, 4.88, 24.44], [-1.82, 7.2, 6.83], [-1.81, 9.0, 7.78], [-3.61, 9.0, 8.72], [-1.81, 7.2, 9.45], [-3.61, 7.19, 10.42], [-3.6, 8.99, 11.42], [-1.8, 7.19, 12.03], [-1.8, 8.99, 13.04], [-3.6, 8.99, 14.08], [-1.8, 7.19, 14.6], [-3.6, 7.19, 15.64], [-3.6, 8.99, 16.68], [-1.8, 7.19, 17.2], [-1.8, 8.99, 18.24], [-3.59, 9.0, 19.3], [-1.79, 7.21, 19.84], [-3.58, 7.2, 20.82], [-3.69, 8.99, 21.88], [-1.93, 7.19, 22.47], [-1.86, 8.98, 23.43], [-3.64, 9.36, 24.39], [-5.41, 3.6, 6.83], [-5.41, 5.4, 7.78], [-0.02, 1.81, 8.72], [-5.41, 3.6, 9.45], [3.58, 7.19, 10.42], [-0.01, 1.8, 11.42], [-5.4, 3.6, 12.03], [-5.39, 5.39, 13.04], [0.0, 1.8, 14.08], [-5.39, 3.6, 14.6], [0.0, 0.0, 15.64], [0.0, 1.8, 16.68], [-5.39, 3.6, 17.2], [-5.39, 5.39, 18.24], [0.0, 1.82, 19.28], [-5.4, 3.61, 19.83], [-3.59, 10.78, 20.84], [-0.06, 1.79, 21.84], [-5.42, 3.58, 22.47], [-5.41, 5.38, 23.45], [-0.04, 1.43, 24.28], [1.78, 3.6, 6.83], [1.78, 5.4, 7.78], [-0.02, 5.4, 8.72], [1.78, 3.6, 9.45], [-0.02, 3.6, 10.42], [-0.01, 5.4, 11.42], [1.8, 3.6, 12.03], [1.8, 5.39, 13.04], [0.0, 5.39, 14.08], [-5.39, 7.19, 14.6], [0.0, 3.6, 15.64], [0.0, 5.39, 16.68], [-5.39, 7.19, 17.2], [1.8, 5.39, 18.24], [0.0, 5.42, 19.3], [1.79, 3.62, 19.86], [-0.01, 3.6, 20.83], [-0.08, 5.39, 21.89], [1.69, 3.6, 22.55], [1.71, 5.4, 23.48], [-0.18, 5.72, 24.47], [1.78, 7.2, 6.83], [-1.81, 1.8, 7.78], [-3.61, 1.81, 8.72], [1.78, 7.2, 9.45], [-0.02, 7.19, 10.42], [-0.01, 8.99, 11.42], [1.8, 7.19, 12.03], [-1.8, 1.8, 13.04], [-3.6, 1.8, 14.08], [1.8, 7.19, 14.6], [0.0, 7.19, 15.64], [-3.6, 1.8, 16.68], [1.8, 7.19, 17.2], [-1.8, 1.8, 18.24], [-3.59, 1.82, 19.3], [1.8, 7.21, 19.84], [0.02, 7.19, 20.84], [-0.06, 8.99, 21.88], [1.67, 7.19, 22.48], [-1.82, 1.8, 23.4], [-0.02, 8.78, 24.49], [-4.72, 4.39, 36.37], [-2.02, 5.28, 36.17], [-3.82, 6.18, 34.26], [-2.93, 3.48, 34.26], [-4.72, 4.39, 32.18], [-2.02, 5.29, 32.16], [-3.82, 6.18, 30.11], [-2.93, 3.5, 30.09], [-4.68, 4.39, 28.04], [-2.02, 5.29, 27.73], [-4.07, 6.3, 25.86], [-3.04, 3.27, 25.74], [-2.92, 7.98, 36.37], [-0.23, 8.88, 36.17], [-2.02, 9.78, 34.26], [-1.13, 7.08, 34.26], [-2.92, 7.98, 32.18], [-0.23, 8.88, 32.16], [-2.03, 9.78, 30.09], [-1.13, 7.07, 30.09], [-2.88, 7.93, 28.08], [-0.25, 8.9, 27.99], [-2.14, 9.75, 26.08], [-0.99, 7.27, 25.75], [-1.13, 2.59, 36.37], [1.57, 3.49, 36.17], [-0.23, 4.39, 34.26], [0.67, 1.68, 34.26], [-1.13, 2.59, 32.18], [1.57, 3.49, 32.16], [-0.23, 4.39, 30.1], [0.66, 1.68, 30.1], [-1.18, 2.65, 28.06], [1.58, 3.48, 28.04], [0.1, 4.22, 25.86], [0.61, 1.7, 26.15], [0.67, 6.18, 36.37], [3.37, 7.08, 36.17], [1.57, 7.98, 34.26], [2.47, 5.28, 34.26], [0.67, 6.19, 32.18], [3.37, 7.08, 32.16], [1.56, 7.98, 30.1], [2.47, 5.29, 30.1], [0.63, 6.18, 28.05], [3.35, 7.1, 28.11], [1.66, 7.94, 26.13], [2.53, 5.22, 26.1]], "relaxed_positions_A": [[-1.82, 3.6, 6.83], [-1.81, 5.4, 7.78], [-3.61, 5.4, 8.72], [-1.81, 3.6, 9.45], [-3.61, 3.6, 10.42], [-3.6, 5.4, 11.42], [-1.8, 3.6, 12.03], [-1.8, 5.39, 13.04], [-3.6, 5.39, 14.08], [-1.8, 3.6, 14.6], [-3.6, 3.6, 15.64], [-3.6, 5.39, 16.68], [-1.8, 3.6, 17.2], [-1.8, 5.39, 18.24], [-3.6, 5.4, 19.27], [-1.82, 3.59, 19.83], [-3.62, 3.58, 20.86], [-3.65, 5.39, 21.87], [-1.82, 3.57, 22.48], [-1.88, 5.37, 23.45], [-3.59, 4.9, 24.43], [-1.82, 7.2, 6.83], [-1.81, 9.0, 7.78], [-3.61, 9.0, 8.72], [-1.81, 7.2, 9.45], [-3.61, 7.19, 10.42], [-3.6, 8.99, 11.42], [-1.8, 7.19, 12.03], [-1.8, 8.99, 13.04], [-3.6, 8.99, 14.08], [-1.8, 7.19, 14.6], [-3.6, 7.19, 15.64], [-3.6, 8.99, 16.68], [-1.8, 7.19, 17.2], [-1.8, 8.99, 18.24], [-3.6, 8.98, 19.25], [-1.8, 7.18, 19.83], [-3.59, 7.18, 20.84], [-3.66, 8.98, 21.82], [-1.92, 7.18, 22.48], [-1.91, 8.97, 23.43], [-3.71, 9.33, 24.3], [-5.41, 3.6, 6.83], [-5.41, 5.4, 7.78], [-0.02, 1.81, 8.72], [-5.41, 3.6, 9.45], [3.58, 7.19, 10.42], [-0.01, 1.8, 11.42], [-5.4, 3.6, 12.03], [-5.39, 5.39, 13.04], [0.0, 1.8, 14.08], [-5.39, 3.6, 14.6], [0.0, 0.0, 15.64], [0.0, 1.8, 16.68], [-5.39, 3.6, 17.2], [-5.39, 5.39, 18.24], [-0.0, 1.8, 19.25], [-5.4, 3.59, 19.81], [-3.6, 10.77, 20.84], [-0.03, 1.78, 21.82], [-5.4, 3.57, 22.45], [-5.42, 5.36, 23.45], [-0.03, 1.38, 24.27], [1.78, 3.6, 6.83], [1.78, 5.4, 7.78], [-0.02, 5.4, 8.72], [1.78, 3.6, 9.45], [-0.02, 3.6, 10.42], [-0.01, 5.4, 11.42], [1.8, 3.6, 12.03], [1.8, 5.39, 13.04], [0.0, 5.39, 14.08], [-5.39, 7.19, 14.6], [0.0, 3.6, 15.64], [0.0, 5.39, 16.68], [-5.39, 7.19, 17.2], [1.8, 5.39, 18.24], [-0.0, 5.39, 19.27], [1.79, 3.59, 19.85], [-0.02, 3.58, 20.84], [-0.07, 5.37, 21.87], [1.73, 3.58, 22.55], [1.67, 5.4, 23.46], [-0.16, 5.77, 24.45], [1.78, 7.2, 6.83], [-1.81, 1.8, 7.78], [-3.61, 1.81, 8.72], [1.78, 7.2, 9.45], [-0.02, 7.19, 10.42], [-0.01, 8.99, 11.42], [1.8, 7.19, 12.03], [-1.8, 1.8, 13.04], [-3.6, 1.8, 14.08], [1.8, 7.19, 14.6], [0.0, 7.19, 15.64], [-3.6, 1.8, 16.68], [1.8, 7.19, 17.2], [-1.8, 1.8, 18.24], [-3.6, 1.79, 19.27], [1.79, 7.18, 19.82], [0.01, 7.18, 20.85], [-0.05, 8.97, 21.85], [1.69, 7.18, 22.46], [-1.84, 1.77, 23.44], [-0.08, 8.91, 24.44], [-4.64, 4.41, 36.39], [-1.94, 5.31, 36.19], [-3.73, 6.21, 34.28], [-2.84, 3.51, 34.28], [-4.63, 4.41, 32.2], [-1.94, 5.31, 32.18], [-3.73, 6.2, 30.12], [-2.84, 3.54, 30.14], [-4.59, 4.42, 28.03], [-1.93, 5.31, 27.81], [-3.99, 6.32, 25.92], [-2.91, 3.28, 25.8], [-2.84, 8.01, 36.39], [-0.14, 8.91, 36.19], [-1.94, 9.81, 34.28], [-1.04, 7.1, 34.28], [-2.84, 8.01, 32.2], [-0.14, 8.91, 32.18], [-1.93, 9.79, 30.12], [-1.04, 7.09, 30.14], [-2.79, 7.95, 28.07], [-0.14, 8.92, 28.08], [-2.01, 9.83, 26.16], [-0.93, 7.36, 25.79], [-1.04, 2.62, 36.39], [1.66, 3.51, 36.19], [-0.14, 4.41, 34.28], [0.76, 1.71, 34.28], [-1.04, 2.62, 32.2], [1.66, 3.52, 32.18], [-0.14, 4.43, 30.12], [0.75, 1.72, 30.12], [-1.08, 2.68, 28.07], [1.66, 3.52, 28.08], [0.15, 4.3, 25.91], [0.7, 1.77, 26.14], [0.76, 6.21, 36.39], [3.46, 7.11, 36.19], [1.66, 8.01, 34.28], [2.55, 5.31, 34.28], [0.76, 6.21, 32.2], [3.46, 7.11, 32.18], [1.65, 8.03, 30.12], [2.56, 5.31, 30.11], [0.72, 6.21, 28.03], [3.46, 7.12, 28.17], [1.75, 7.97, 26.16], [2.63, 5.26, 26.12]], "largest_force_eV_per_A": 0.046}, "run_times": ["structure search with the learned potential PET-MAD and D3 (153 atoms): 410 s on 16 vCPUs (AMD EPYC).", "r²SCAN+rVV10 potentials and edges of a bulk crystal in our DFT code (6 atoms): 4 s on 16 vCPUs (AMD EPYC).", "HSE06 band edges of a bulk crystal in our DFT code (6 atoms): 6 s on 16 vCPUs (AMD EPYC).", "r²SCAN+rVV10 relaxation of a slab in our DFT code, 5 runs (48 to 153 atoms): 47 to 608 s each on 16 vCPUs (Intel Xeon).", "r²SCAN+rVV10 single point of a slab in our DFT code, 5 runs (48 to 153 atoms): 31 to 777 s each on 16 vCPUs (Intel Xeon)."]}